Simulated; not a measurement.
{"film": "amorphous In–Ga–Zn oxide (In:Ga:Zn = 2:1:3)", "defect": "one added F", "method": "Plane-wave PAW DFT in our DFT code, at the one k-point (¼, ¼, ¼) and at the film's own fixed lattice. r²SCAN found the structures, with the middle of a smooth cutoff at 330 eV in the searches and then at 540 eV. HSE06, DD-PBE0 and HISS are single points at those structures, at 510 eV. DD-PBE0 has 1/ε∞ = 0.26 of exact exchange, by the film's calculated ε∞, and HISS is a double range-separated hybrid. An even number of electrons was relaxed without spin, and then tested for a lower magnetic state in r²SCAN, but not in the hybrids. \"HSE06, relaxed\" is no single point, but has each structure converged again in HSE06. At each charge DFT relaxed starting structures about the site. Where a first round of those gave a form of the wanted sort, with an even number of electrons, a learned potential proposed more. The lowest form of that sort was taken, which needn't be the lowest in the cell. Where hops were searched, it then settled, step by step, into any lower minimum that it reaches with its charge kept, either over less than 0.2 eV or, if that minimum is no hop away, by a way no higher than its lowest hop. The film wasn't annealed about it. Only the ion F⁻ was searched, between the film's atoms or in the place of an O that it pushes out. The first starts lay within about 3.5 Å of the chosen O, and were followed wherever they relaxed to. A hop moves the defect by over 1.5 Å, or changes which anions are bonded to each other. It keeps its charge all the way, and in r²SCAN has a barrier back of at least 0.15 eV. Ways on which the charge leaves for a band weren't aimed at, and don't count. A move of under 2.5 Å counts only if the ion both loses a metal and gains one. Changing places with an O was hardly searched. A hop may only cross the void that it's in, and leaving that can take several times as much, so the lowest doesn't show how mobile it is. A hop's barrier is r²SCAN's highest saddle over the start, with no zero-point energy or correction for images. Where it has several, those within 0.1 eV of that one were tested too, and some lower ones, as where its prefactor is large. Its rate adds the waiting time over any of them that lengthens the wait by a quarter or more in some method. An untested one may still be the slowest. A rate is along that one way, and counts no time in any minimum but the start. A hop's end may fall further. A single hop may be undone, so these aren't the activation energies of diffusion. Rates are from harmonic transition-state theory with quantum modes and no thermal expansion, times Skodje and Truhlar's tunnelling factor for a parabolic barrier. A prefactor is one saddle's rate divided by exp(−barrier/kT), so it includes the zero-point energy, which the barrier leaves out. Every method's rate has r²SCAN's prefactor, in which any other mode within 15 cm⁻¹ of zero counts as 15. A hop is a site's lowest of its sort in r²SCAN, even where the defect would sooner ionise. A site has no value where none of that sort was converged, and may have none where its search suggests a lower one, so those that have one needn't be typical. Nor has it one in a method in which the hop is shallow, with a filled level at its start or a counted saddle over the conduction edge or within 0.3 eV of it. Of a site's hops that end with the same sort of bonds among anions, only the lowest counts, and none does where a lower way was left unjoined. Two sites that lead to one form and hop count once. Each quantity is over the sites that have it in all the methods shown, if there are at least four, and a method that lacks over a fifth of its sites isn't shown. Any groups are by the metals about the defect's anion at the start.", "film's_making": "The film is modelled by 7 cubic, periodic and stoichiometric cells of 162 atoms, with no surface and no hydrogen of their own. A learned potential cooled each from a melt, at 10 K/ps from 1,900 to 700 K, at no pressure. 3 more of this film's cells were dropped for beginning to crystallise. r²SCAN relaxed the cells to zero pressure, though a cube keeps a shear stress of about 1 GPa, and aged them: it put a vacancy (neutral, and +2) or a proton at each O, or a hydride beside each metal atom, relaxed, undid that and relaxed again, and kept any form that was over 0.04 eV lower with no O–O or metal–metal bond. A wider search can still find lower ones. A sputtered or ALD film isn't made so, and its structure may differ.", "known_errors": {"hops": "At 14 sites of seven such defects in two compositions, r²SCAN's search was repeated with about twice the starts and paths. Two, of F and Cl in an O's place, found lower starts and hadn't ended. Of the others' 14 lowest barriers, eight stayed within 0.05 eV, and six fell, by 3 to 23%, so a lower hop is often missed. Converged again in cells four times as large, in r²SCAN at the lower cutoff, 13 barriers moved by 0.06 eV (root mean square; 4% of their mean), and one of them by about 20%. Another, which moves 26 atoms, didn't converge there. At the same structures, 94 r²SCAN barriers, none of them O₂'s, differed in VASP by 0.05 eV (root mean square; 4% of their mean), and the oxide ion's by 9%. Against the RPA at the same structures, 131 barriers of F, Cl, N₂ and the oxide ion differed by 8% in r²SCAN, 4% in HSE06, 5% in DD-PBE0 and 14% in HISS (root mean squares, over their mean of 1.3 eV). These defects' prefactors weren't tested, and nor was the harmonic approximation."}, "lab_check": {"hops": "We know of no measured barrier or rate that is surely this defect's, so these values are unchecked."}, "density_g/cm³": 6.06, "sites": "14 in 7 cells, each an O that was chosen at random, apart from its cell's others", "sites_at_which_a_hop_was_found,_by_charge": {"−1": 14}, "the barrier of the lowest hop found at charge −1 (F moves to another place), in eV": {"sites": 13, "mean": {"r²SCAN": 0.92, "HSE06": 0.94, "DD-PBE0": 0.94, "HISS": 1.0, "HSE06, relaxed": 0.94}, "standard_deviation": {"r²SCAN": 0.28, "HSE06": 0.27, "DD-PBE0": 0.27, "HISS": 0.31, "HSE06, relaxed": 0.26}, "least": {"r²SCAN": 0.3, "HSE06": 0.35, "DD-PBE0": 0.35, "HISS": 0.42, "HSE06, relaxed": 0.34}, "most": {"r²SCAN": 1.29, "HSE06": 1.29, "DD-PBE0": 1.3, "HISS": 1.45, "HSE06, relaxed": 1.28}}, "log10 of the rate per second of the lowest hop found at charge −1 (F moves to another place), at 100 °C": {"sites": 13, "mean": {"r²SCAN": 0.5, "HSE06": 0.3, "DD-PBE0": 0.3, "HISS": -0.5, "HSE06, relaxed": 0.3}, "standard_deviation": {"r²SCAN": 3.8, "HSE06": 3.6, "DD-PBE0": 3.6, "HISS": 4.1, "HSE06, relaxed": 3.6}}, "log10 of the rate per second of the lowest hop found at charge −1 (F moves to another place), at 250 °C": {"sites": 13, "mean": {"r²SCAN": 4.1, "HSE06": 3.9, "DD-PBE0": 3.9, "HISS": 3.4, "HSE06, relaxed": 3.9}, "standard_deviation": {"r²SCAN": 2.8, "HSE06": 2.6, "DD-PBE0": 2.6, "HISS": 3.0, "HSE06, relaxed": 2.6}}, "log10 of the rate per second of the lowest hop found at charge −1 (F moves to another place), at 400 °C": {"sites": 13, "mean": {"r²SCAN": 6.1, "HSE06": 6.0, "DD-PBE0": 5.9, "HISS": 5.5, "HSE06, relaxed": 5.9}, "standard_deviation": {"r²SCAN": 2.2, "HSE06": 2.0, "DD-PBE0": 2.0, "HISS": 2.3, "HSE06, relaxed": 2.0}}}